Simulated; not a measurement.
{"reaction": "WF6 + SiH2Cl2 → W(SiHCl2)F5 + HF", "what": "Silylation in the gas: the SiHCl2 of SiH2Cl2 takes the place of F on W, and that leaves with its H.", "about": "One reaction of two uncharged molecules in the gas. The first is a precursor for atomic layer or chemical vapour deposition, a fragment of one or the product of its earlier exchanges, and the other a co-reactant, etchant, by-product or radical that it may meet. Such reactions run where doses overlap, and are only analogues of those on a surface. The reaction was listed by rule, so the same pair may react faster in another way, and its molecules may never have been made. Each is taken as a monomer, though some, such as BH3 and many of Al's, dimerise. Formulas show which atoms are joined, and no multiple bonds.", "method": {"program": "PySCF 2.15.1, in Gaussian basis sets with density fitting. Elements beyond Kr have scalar-relativistic core potentials, and lighter ones no relativity.", "search": "The learned potential OrbMol-v2 searched each molecule's shapes, conformers and spins. It sought the path from random guesses with the bonds half made, and by drawing the free molecules together, and followed each saddle down on both sides. Isomers of one complex are taken to interconvert freely.", "structures": "The lowest few forms of each molecule and the lowest path's saddles were relaxed in ωB97X-D3(BJ), in def2-TZVP with def2-SVP on C and H. So were that path's intermediates, and the reactants' complex and the deepest one where the potential binds them by over 34 kJ/mol, in one whole spin. That functional also gave the harmonic vibrations (by finite differences), the dipoles, the Mayer bond orders and the Hirshfeld charges, whose free atoms are spherical, spin-restricted Hartree–Fock ones.", "energies": "Single points on those structures in def2-TZVPD, with no counterpoise correction. ωB97M-V is the main method, and each molecule has the spin that is lowest in it. Open shells are unrestricted, and so is a singlet saddle, pair's complex or molecule with a partly filled d shell, where ωB97X-D3(BJ) finds that lower. Those states were tested for stability only in that functional, from which the others start. The d⁰ molecules of Cr, Ru and Os were tested too, unless a doubt says otherwise, but are taken as open shells only where all four functionals prefer that by 8 kJ/mol or more, since exact exchange favours it. Other singlet molecules are restricted and untested. r²SCAN has no exact exchange, and usually puts barriers too low. Spin–orbit coupling is left out, but for the levels of free O, OH and halogen atoms, which are from separate first-order PBE0 runs in our DFT code.", "CCSD(T)": "On restricted Hartree–Fock orbitals with a frozen core, in def2-TZVPP, plus MP2's change on going to def2-QZVPP. It isn't extrapolated to a complete basis. Transition metals' outer s and p shells, and the d shells of Ga to Br and In to I, are correlated in these valence bases with no counterpoise correction, which overbinds their saddles and complexes (by up to 26 kJ/mol, or 39%, in a few tests in MP2).", "thermal_terms": "Ideal gases at 1 bar, of rigid rotors with unscaled harmonic vibrations, each in one conformer. The entropy of modes under about 100 cm⁻¹ is damped by Grimme's formula. All the methods share these terms.", "rates": "Transition-state theory from the free reactants over each saddle, with Eckart's tunnelling. That is in series with their meeting, as hard spheres 5 Å across, and with the products' parting, by detailed balance with such a meeting (or for a single product, with its falling apart at kT/h). They're forward rates, in the limit of high pressure, with any complex in a steady state. An error of 10 kJ/mol changes one eightfold at 300 °C. The shared entropies' error can be tenfold too, and isn't in the spread."}, "known_errors": ["Against measurements on small molecules, ωB97M-V missed three of our five marks. Its reaction enthalpies are off by 7 kJ/mol on average (8%) in 27 cases with no transition metal, which passed, and by 20 (24%) in 14 with one, which missed. Its 16 rates of abstraction are off threefold on average, which passed. Its 12 other rates are off twentyfold, and their changes between like cases by 106%, which missed. The worst are its only two of transition metals: Ti(NMe2)4 with NH3 is ten million times too slow, for no known reason, and Fe(CO)4 with H2, which changes spin, 20,000 times too fast. Its 20 activation energies are off by 7 kJ/mol (42%), which missed. In that order CCSD(T), which lacks that Ti case, is off by 6%, 16%, elevenfold, eightfold and 21%. Four more cases have no calculated rate. Nearly all the rates are of silanes and germanes, and none is of Mo, W, Ru, Rh or Ir, nor of an exchange between centres, a silylation, an addition to an oxo or a transfer of O.", "In 47 random cases with a rate, most of them small, a separate search from other random starts gave one over ten times higher in 1 (2%), by 300,000 times, and over ten times lower in 2.", "DFT refines only the potential's lowest saddle for a stage, unless that fails. "], "molecules": {"WF6": {"spin": "singlet", "reacting_bonds": ["W–F 1.84 Å, order 1.09"], "charges_e": ["W +0.99"], "dipole_D": 0.0, "symmetry_number": 24}, "SiH2Cl2": {"spin": "singlet", "reacting_bonds": ["H–Si 1.47 Å, order 0.94"], "dipole_D": 1.23, "symmetry_number": 2}, "W(SiHCl2)F5": {"spin": "singlet", "reacting_bonds": ["W–Si 2.55 Å, order 0.86"], "charges_e": ["W +0.82"], "dipole_D": 1.29, "symmetry_number": 1}, "HF": {"spin": "singlet", "reacting_bonds": ["H–F 0.93 Å, order 0.97"], "dipole_D": 1.9, "symmetry_number": 1}}, "reaction_enthalpy_at_298_K_kJ_mol": {"ωB97M-V": 158.4, "PW6B95-D3(BJ)": 151.1, "PBE0-D3(BJ)": 148.9, "r²SCAN-D4": 173.4, "CCSD(T)": 154.5, "range": "24.5 kJ/mol, 16% of their mean size", "signs": "agree"}, "of_which_zero_point_kJ_mol": -1.6, "reaction_entropy_at_298_K_J_mol_K": -0.2, "ωB97M-V_reaction_free_energy_at_1_bar_kJ_mol": {"100 °C": 159.4, "200 °C": 160.6, "300 °C": 161.8, "400 °C": 163.0}, "paths": [{"whole_spin": "singlet", "tries": 192, "path": "The lowest found. A lower one may exist.", "stages": [{"saddle_between": "the reactants' complex and the products' complex, by descents in DFT", "imaginary_mode_cm-1": "1212i", "enthalpy_over_the_free_reactants_at_298_K_kJ_mol": {"ωB97M-V": 214.2, "PW6B95-D3(BJ)": 202.6, "PBE0-D3(BJ)": 199.8, "r²SCAN-D4": 202.7, "CCSD(T)": 211.2, "range": "14.4 kJ/mol, 7% of their mean size", "signs": "agree"}, "of_which_zero_point_kJ_mol": -2.3, "entropy_at_298_K_J_mol_K": -153.7, "parting": ["W–F 2.07 Å, order 0.61", "H–Si 1.90 Å, order 0.24"], "forming": ["W–Si 2.76 Å, order 0.56", "H–F 1.19 Å, order 0.35"], "other_bonds_between_the_two": ["W–H 1.91 Å, order 0.27", "F–Si 1.84 Å, order 0.56"], "charge_on_the_first_reactants_atoms_e": -0.08, "structure_Å": "W 0.00 0.00 0.00; F 1.51 0.12 1.04; F -0.68 1.50 0.82; F -0.84 -1.21 1.08; F -1.85 0.29 -0.89; F 0.72 0.90 -1.42; F 1.19 -1.58 -0.60; Cl -1.76 -1.80 -3.09; Si -0.06 -2.02 -1.88; H -1.23 -0.63 -1.33; H 0.99 -1.90 -2.89; Cl -0.41 -3.82 -1.02"}]}], "rates": {"°C": [100, 200, 300, 400], "log10_rate_constant_cm3_per_molecule_and_s": {"ωB97M-V": [-44.0, -37.8, -33.6, -30.7], "PW6B95-D3(BJ)": [-42.4, -36.5, -32.6, -29.8], "PBE0-D3(BJ)": [-42.0, -36.2, -32.3, -29.5], "r²SCAN-D4": [-42.5, -36.5, -32.6, -29.8], "CCSD(T)": [-43.6, -37.4, -33.3, -30.4], "range": [2.0, 1.6, 1.3, 1.2]}, "ωB97M-V_log10_chance_per_collision": [-34.5, -28.2, -24.1, -21.2], "ωB97M-V_limited_at_300_°C_by": "a saddle", "ωB97M-V_tunnelling_factor_at_the_highest_saddle": [2.9, 1.9, 1.5, 1.3]}, "run_times": ["search over shapes, conformers and spins, with the learned potential OrbMol-v2, 4 runs (2 to 10 atoms): 12 to 47 s each on 4 vCPUs (AMD EPYC, Intel Xeon).", "ωB97X-D3(BJ) relaxations and vibrations, and single points in four functionals, in PySCF (7 atoms): 278 s on 8 vCPUs (AMD EPYC).", "ωB97X-D3(BJ) relaxations and vibrations, and single points in four functionals, in PySCF, 2 runs (2 to 5 atoms): 10 to 66 s each on 4 vCPUs (AMD EPYC).", "ωB97X-D3(BJ) relaxations and vibrations, and single points in four functionals, in PySCF (10 atoms): 1,105 s on 16 vCPUs (AMD EPYC).", "search for a reaction's path, with the learned potential OrbMol-v2, 2 runs (12 atoms): 187 to 275 s each on 16 vCPUs (Intel Xeon).", "ωB97X-D3(BJ) saddle search and vibrations, and single points in four functionals, in PySCF (12 atoms): 2,881 s on 16 vCPUs (AMD EPYC).", "CCSD(T) in a triple-zeta basis, and MP2 in that and a quadruple-zeta one, in PySCF, 2 runs (10 to 12 atoms): 2,860 to 5,228 s each on 32 vCPUs (Intel Xeon).", "CCSD(T) in a triple-zeta basis, and MP2 in that and a quadruple-zeta one, in PySCF (7 atoms): 630 s on 16 vCPUs (AMD EPYC).", "CCSD(T) in a triple-zeta basis, and MP2 in that and a quadruple-zeta one, in PySCF, 2 runs (2 to 5 atoms): 4 to 63 s each on 4 vCPUs (AMD EPYC)."]}